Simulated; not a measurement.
{"formula": "La5O4(TeO3)2I3", "space_group": "C2/m", "property": "orbital make-up of the electronic states", "method": {"name": "r²SCAN, with Löwdin's projections of the states", "program": "our DFT code", "known_error": "In our tests on 61 crystals, our DFT code and VASP agreed within 0.05 eV on a centre and 1 point on a share nine times in ten, but another choice of orbitals often changes a share by 10 to 60% of itself, and typically moves a centre by 0.1 eV, or by 0.3 for an early metal's d and 0.7 for a metal's p."}, "notes": ["Our DFT code projects the states on free atoms' orbitals, made orthogonal by Löwdin's method, and our own script averages over energy, so counts and shares are approximate.", "A shell's centre is the mean energy of the middle 80% of its filled states, over all its element's atoms, and its marks are the means around their 10% and 90% points. Its count includes its share of the bonds, so a formally empty shell has one too.", "What a shell has below the lowest energy that is counted, as in the 2s bands of N, O and F, is left out, so its count can be short.", "Energies are from the valence-band top, and states are counted down to −12 eV, or −17 for Te 5s. A shell may have gaps between its marks, so its centre is a mean and needn't be a level. Weight in a distant band can pull a mark far out, and the centre too.", "The shares of the highest filled and the lowest empty state are means over any states that are degenerate with them. Those within 0.3 eV can differ, since a flatter band nearby can outweigh that state.", "The rest of the states lies in shells that aren't named, such as most elements' outer s, or in no orbital, as between the atoms. Most metals' empty p shells aren't projected on, so their neighbours' counts and shares take in part of that weight.", "The d shell of La is wide enough to take in part of the neighbours' states, so its weight in the filled states can be too high.", "The f shell of La is empty in the free atom, so its count is mixed in from other states, and its weight in the filled states depends much on the projection.", "r²SCAN puts the empty f levels of La too low, so their share of the lowest empty states can be too high.", "These states are calculated without spin–orbit coupling, which would split I 5p and Te 5p.", "The remaining notes are on the crystal's structure and ground state.", "The gap in r²SCAN is typically 20 to 30% too narrow, by our tests.", "With spin–orbit coupling a gap in r²SCAN is usually too narrow, so it needn't be nearer the real one than the gap without."], "values": {"filled_shells": {"La 5d": {"electrons_per_atom": 1.2, "centre_eV": -2.76, "lower_mark_eV": -5.5, "upper_mark_eV": -1.5}, "La 4f": {"electrons_per_atom": 0.2, "centre_eV": -1.87, "lower_mark_eV": -3.6, "upper_mark_eV": -0.9}, "Te 5s": {"electrons_per_atom": 1.4, "centre_eV": -8.98, "lower_mark_eV": -10.9, "upper_mark_eV": -2.0}, "Te 5p": {"electrons_per_atom": 2.0, "centre_eV": -4.88, "lower_mark_eV": -6.1, "upper_mark_eV": -2.1}, "I 5p": {"electrons_per_atom": 5.4, "centre_eV": -1.15, "lower_mark_eV": -2.5, "upper_mark_eV": -0.3}, "O 2p": {"electrons_per_atom": 4.8, "centre_eV": -2.66, "lower_mark_eV": -5.2, "upper_mark_eV": -1.3}}, "shares_within_0.3_eV_of_the_valence_band_top_percent": {"I 5p": 88, "O 2p": 6, "La 5d": 1, "Te 5s": 1, "Te 5p": 1, "La 4f": 1, "the rest": 1}, "shares_within_0.3_eV_of_the_conduction_band_bottom_percent": {"Te 5p": 47, "O 2p": 15, "La 5d": 14, "La 4f": 7, "I 5p": 1, "the rest": 16}, "shares_of_the_highest_filled_state_percent": {"I 5p": 87, "O 2p": 7, "Te 5s": 2, "La 5d": 1, "Te 5p": 1, "La 4f": 1, "the rest": 1}, "shares_of_the_lowest_empty_state_percent": {"Te 5p": 43, "La 5d": 17, "O 2p": 13, "La 4f": 11, "I 5p": 1, "the rest": 15}}, "structure": {"cell": {"a": 13.186, "b": 5.794, "c": 11.078, "beta": 94.23}, "sites": [["La", "2a", 0, 0, 0], ["La", "4i", 0.2966, 0, 0.097], ["La", "4i", 0.3853, 0, 0.783], ["Te", "4i", 0.0739, 0, 0.7008], ["I", "2d", 0, 0.5, 0.5], ["I", "4i", 0.1899, 0, 0.3715], ["O", "4i", 0.2071, 0, 0.7672], ["O", "8j", 0.0373, 0.2389, 0.8075], ["O", "8j", 0.1485, 0.2525, 0.0542]], "relaxed_in": "r²SCAN", "starting_structure": "a guess, made by putting other elements into another crystal's structure, and relaxing or resizing it with learned potentials"}, "ground_state": {"method": "r²SCAN", "program": "our DFT code", "energy_above_hull_meV_per_atom": 0, "magnetic_order": "none"}, "run_times": {"this_property": ["Our DFT code, r²SCAN single point with density of states (20 atoms, 75 k-points, 605-point k-mesh for the density of states): 99 s on 16 vCPUs (Intel Xeon)."]}}